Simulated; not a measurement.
{"material": "amorphous Si₆₃Al₂₁Ta₁₆ oxide", "family": "silicate, aluminate and oxynitride glasses", "design": {"Al": 21, "Mg": 0, "Sr": 0, "La": 0, "Y": 0, "Sc": 0, "Ta": 16, "Ti": 0, "nitrogen": 0}, "nominal_atomic_percent": {"Si": 21.18, "Al": 7.06, "Ta": 5.38, "O": 66.39}, "method": "One small cell of this glass, which a learned potential quenched from the melt. r²SCAN in the DFT code relaxed the atoms without spin, in a cell whose volume the potential had set, and HSE06 was run on the result. A gap lies between a cell's highest filled and lowest empty levels at Γ, so tail and defect states count. The formation energy is from the elements' crystals and O₂ and N₂ molecules, with no correction. The quench is many orders of magnitude faster than any real melt's, and the glass has no hydrogen or pores, so a deposited film may be denser or lighter. This composition may crystallise or unmix when it is really melted.", "check_against_measurements": "None of these values has been checked against measurements.", "atoms_in_the_cell": {"Al": 6, "O": 53, "Si": 17, "Ta": 4}, "shows_crystalline_order": false, "formation_energy_ev_per_atom": -2.939, "r2scan_gap_ev": 3.659, "hse06_gap_ev": 4.845, "relaxation": {"converged": true, "steps": 8, "energy_change_ev": -0.239, "largest_force_left_ev_per_angstrom": 0.057}, "structure_from_the_learned_potential": {"cubic_cell_side_angstrom": 10.708, "positions_angstrom": {"Al": [[4.605, 8.117, 10.58], [10.028, 0.99, 10.614], [9.233, 10.681, 7.396], [9.766, 7.235, 8.589], [1.621, 0.41, 1.642], [6.1, 4.055, 8.058]], "O": [[8.408, 1.079, 6.298], [9.743, 2.88, 5.032], [0.954, 0.036, 10.652], [2.192, 7.107, 0.847], [1.423, 3.401, 3.98], [7.122, 2.934, 4.804], [0.69, 4.982, 0.902], [2.311, 5.206, 9.677], [5.772, 4.873, 6.409], [5.866, 0.258, 6.351], [7.591, 0.052, 8.44], [8.962, 7.209, 4.648], [9.511, 6.311, 7.151], [3.346, 5.876, 7.359], [2.729, 7.589, 3.461], [2.516, 0.627, 8.617], [8.993, 9.345, 3.097], [3.165, 5.149, 2.277], [6.572, 2.478, 7.679], [8.84, 0.226, 0.92], [10.203, 2.661, 0.279], [8.442, 1.128, 3.52], [6.406, 8.334, 7.596], [4.0, 9.438, 7.336], [10.655, 5.318, 4.886], [4.407, 9.505, 4.333], [0.596, 7.635, 5.952], [2.419, 2.028, 1.652], [6.589, 5.981, 0.675], [5.987, 5.307, 3.16], [9.214, 8.935, 8.34], [4.556, 2.778, 3.496], [0.293, 6.905, 9.714], [4.82, 7.251, 5.631], [9.88, 3.949, 2.664], [2.572, 10.008, 2.522], [1.187, 9.3, 7.973], [4.661, 7.28, 1.668], [2.016, 9.565, 5.186], [5.14, 0.593, 8.835], [4.446, 6.722, 9.622], [7.284, 4.8, 9.035], [8.876, 4.925, 0.438], [7.136, 7.61, 2.747], [3.641, 9.434, 10.017], [7.065, 8.97, 4.998], [0.114, 0.557, 2.471], [4.587, 4.181, 8.866], [3.88, 4.818, 4.937], [6.253, 8.762, 10.524], [10.326, 0.648, 8.773], [10.36, 10.152, 6.17], [8.265, 7.08, 9.657]], "Si": [[8.05, 8.324, 3.91], [10.072, 6.609, 5.675], [3.843, 10.336, 8.682], [0.903, 9.186, 6.303], [6.32, 0.93, 7.742], [10.567, 3.908, 4.137], [3.1, 6.779, 2.136], [2.883, 9.201, 3.859], [10.074, 4.056, 1.046], [7.73, 5.628, 10.292], [8.444, 1.912, 4.944], [6.157, 6.556, 2.092], [4.367, 5.822, 6.142], [1.121, 10.613, 8.967], [3.702, 5.501, 8.927], [1.322, 6.077, 10.59], [9.265, 0.134, 2.513]], "Ta": [[5.364, 9.121, 5.936], [7.349, 8.838, 9.027], [2.878, 3.362, 2.83], [5.647, 4.012, 4.471]]}}, "structure_relaxed_by_dft": {"cubic_cell_side_angstrom": 10.708, "positions_angstrom": {"Al": [[4.594, 8.067, 10.527], [10.058, 1.036, 10.599], [9.24, 10.668, 7.415], [9.749, 7.259, 8.596], [1.626, 0.471, 1.679], [6.058, 4.014, 8.078]], "O": [[8.426, 1.08, 6.303], [9.754, 2.859, 5.021], [0.994, 0.114, 10.665], [2.246, 7.124, 0.811], [1.405, 3.449, 4.052], [7.161, 2.922, 4.774], [0.68, 5.058, 0.914], [2.263, 5.209, 9.638], [5.696, 4.781, 6.374], [5.918, 0.208, 6.374], [7.634, 0.072, 8.466], [8.989, 7.269, 4.676], [9.472, 6.314, 7.172], [3.315, 5.835, 7.325], [2.718, 7.592, 3.439], [2.569, 0.654, 8.631], [8.998, 9.344, 3.048], [3.16, 5.141, 2.228], [6.543, 2.446, 7.696], [8.871, 0.242, 0.888], [10.263, 2.686, 0.307], [8.443, 1.103, 3.509], [6.407, 8.39, 7.653], [3.979, 9.437, 7.285], [10.606, 5.333, 4.911], [4.357, 9.511, 4.358], [0.61, 7.617, 6.013], [2.425, 2.111, 1.808], [6.591, 5.937, 0.672], [6.052, 5.265, 3.155], [9.228, 8.95, 8.364], [4.554, 2.748, 3.627], [0.294, 6.961, 9.72], [4.872, 7.217, 5.67], [9.893, 3.976, 2.659], [2.583, 10.021, 2.501], [1.214, 9.368, 7.954], [4.681, 7.233, 1.682], [1.94, 9.58, 5.143], [5.177, 0.484, 8.848], [4.447, 6.67, 9.576], [7.237, 4.807, 9.016], [8.884, 4.915, 0.377], [7.169, 7.566, 2.744], [3.608, 9.372, 9.969], [7.041, 8.972, 4.944], [0.116, 0.574, 2.5], [4.531, 4.122, 8.844], [3.862, 4.848, 4.832], [6.226, 8.72, 10.542], [10.362, 0.681, 8.771], [10.294, 10.103, 6.141], [8.246, 7.086, 9.646]], "Si": [[8.068, 8.334, 3.892], [10.061, 6.631, 5.715], [3.839, 10.296, 8.661], [0.869, 9.191, 6.303], [6.333, 0.896, 7.77], [10.533, 3.933, 4.146], [3.114, 6.772, 2.122], [2.844, 9.21, 3.851], [10.094, 4.093, 1.041], [7.718, 5.631, 10.258], [8.473, 1.871, 4.936], [6.184, 6.523, 2.09], [4.313, 5.798, 6.093], [1.159, 10.661, 8.973], [3.666, 5.455, 8.893], [1.321, 6.112, 10.571], [9.274, 0.137, 2.481]], "Ta": [[5.358, 9.128, 5.911], [7.352, 8.87, 9.074], [2.889, 3.432, 2.975], [5.692, 4.001, 4.486]]}}, "run_times": ["a learned potential's quench at 7 K/ps in LAMMPS, 4 melts to a run, 4 runs (401 to 402 atoms): 3,712 to 3,845 s each on 4 vCPUs (AMD EPYC).", "a learned potential's quench of 6 small cells in LAMMPS (80 atoms): 213 s on 4 vCPUs (AMD EPYC).", "r²SCAN relaxation, 6 runs (80 to 81 atoms): 29 to 104 s each on 16 vCPUs (AMD EPYC, Intel Xeon).", "r²SCAN single point, 6 runs (80 to 81 atoms): 7 to 15 s each on 16 vCPUs (AMD EPYC, Intel Xeon).", "HSE06 single point, 6 runs (80 to 81 atoms): 13 to 20 s each on 16 vCPUs (AMD EPYC, Intel Xeon)."]}